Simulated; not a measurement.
{"property": "ideal tensile strength", "host": "BAs", "host_structure": "zinc-blende", "load": "tension along [1 1 0]", "series": ["Ideal strengths of zinc-blende BAs", "The ideal strength of zinc-blende crystals in tension along [1 1 0]"], "definition": "The crystal is stretched along [1 1 0], which is z, with its atoms and the other five stresses relaxed. The x axis is along [0 0 1]. The ideal strength is the first peak of the true stress against the engineering strain, along a path that keeps the cell's periodicity and the symmetry that the load leaves. It is an upper bound for a crystal with no defects, and real ones usually fail far below it.", "method": "r²SCAN, PBEsol and RPBE each relaxed the crystal and followed its own path, in VASP 6.6.1 (a patched build), in a cell of 2 atoms with 10,648 k-points and Gaussian smearing of 0.1 eV. All values are from plane waves to 600 eV and the PAW datasets B_GW and As_d. Stresses were corrected for the basis's Pulay stress. An optimiser of ours relaxed whatever the load's symmetry leaves free, until what was left should change the stress by about 1% or 0.02 GPa, though a point, even the peak, can be some 6% high where the crystal is about to give way. The highest point was then nudged, within that symmetry, and relaxed again more tightly. A fall of under 2% or 0.03 GPa isn't counted as a peak. The peak is the highest calculated point, so its strain can be off by half a step, and its stress can be about 2% low. HSE06 is a single point at r²SCAN's peak, on 216 k-points. Its stress is the slope of its energy along that path, with r²SCAN's change to the finer mesh added, so it only estimates its own peak. The runs had no spin, and at the highest stress a start from parallel moments found no lower state. r²SCAN's path was tested near its highest stress, and further back if it was unstable there. The test took the phonons by finite displacements (Phonopy), at the 16 wavevectors of a supercell of 32 atoms with 108 k-points, and long waves in every direction from the elastic constants under that stress. It misses instabilities at other wavevectors, and any that has healed by that strain. Wavevectors are in the conventional cell's reciprocal vectors. Gaps are those on the k-mesh. There is no spin–orbit coupling, zero-point motion or temperature.", "known_errors": "On the cases calculated so far, the main method missed its check against published measurements, most of them taken from abstracts or at second hand: the limit in tension should be at least the strength of the best whiskers, nanowires and sheets, and was 2.4 times that at the median of 31 axes. But it was over 10% below in 5, mostly fcc metals along [1 1 0], whose measurements are themselves doubtful. Over all, the order was right in 84% of the pairs whose measurements differ by over 30%. In a sample of cases, a finer k-mesh with less smearing moved most peaks by under 1%, but several metals' by up to 7%. Where a curve pauses, the mesh can also decide whether that pause counts as the first peak, and so change the value severalfold. Single points in a second code, our DFT code, on the same structures gave most peak stresses within 2%, and all over 1 GPa within 6%. Where PBEsol's peak was estimated in the same way as HSE06's, as a test, it missed that functional's own by 1% at the median, but by over 10% in a few cases.", "peak_stress_GPa": {"r2SCAN": 33.5, "PBEsol": 32.4, "RPBE": 29.7, "HSE06": 38.1}, "agreement": "The methods span 8.4 GPa, or 25% of their mean size.", "strain_at_the_peak_percent": {"r2SCAN": 25.0, "PBEsol": 22.5, "RPBE": 22.5}, "how_the_path_ends": {"r2SCAN, PBEsol and RPBE": "The stress passes through a smooth peak."}, "earlier_instability": "In r²SCAN no tested phonon or long wave is clearly unstable at a strain of 20.0%, where the stress is 97% of its highest.", "peak_stress_over_modulus_under_this_load_r2SCAN": 0.105, "unstrained_crystal": {"space_group": "F-43m (216)", "conventional_cell_to_which_the_indices_refer": {"r2SCAN": {"a_ang": 4.786}, "PBEsol": {"a_ang": 4.767}, "RPBE": {"a_ang": 4.839}}, "modulus_under_this_load_from_the_elastic_constants_r2SCAN_GPa": 318, "the_same_from_a_parabola_through_the_path's_first_three_points_r2SCAN_GPa": 316, "structure_r2SCAN": {"cell_ang": [[2.393, -1.692, 1.692], [2.393, 1.692, 1.692], [0.0, 0.0, 3.384]], "atoms_ang": ["B 0.000 0.000 0.000", "As 1.196 0.000 1.692"]}}, "path_r2SCAN": {"columns": ["strain_percent", "stress_GPa", "energy_meV_per_atom", "volume_change_percent", "strain_along_x_percent", "strain_along_y_percent", "the_B–As_bond_that_stretches_most_ang", "gap_eV"], "rows": ["0.0 | 0.0 | 0.0 | 0.0 | 0.0 | 0.0 | 2.072 | 1.37", "1.0 | 3.08 | 1.3 | 0.7 | -0.2 | 0.0 | 2.082 | 1.25", "2.5 | 7.37 | 8.1 | 1.9 | -0.6 | 0.0 | 2.098 | 1.06", "5.0 | 13.6 | 30.5 | 3.7 | -1.1 | -0.1 | 2.125 | 0.72", "7.5 | 18.8 | 64.7 | 5.6 | -1.7 | -0.1 | 2.154 | 0.36", "10.0 | 23.1 | 108.7 | 7.3 | -2.3 | -0.1 | 2.183 | 0.0", "12.5 | 26.5 | 160.3 | 9.0 | -3.0 | -0.1 | 2.213 | 0.0", "15.0 | 29.1 | 217.9 | 10.6 | -3.6 | -0.2 | 2.243 | 0.0", "17.5 | 31.1 | 279.7 | 12.2 | -4.4 | -0.1 | 2.273 | 0.0", "20.0 | 32.5 | 344.4 | 13.5 | -5.2 | -0.2 | 2.304 | 0.0", "22.5 | 33.3 | 410.8 | 14.9 | -6.1 | -0.1 | 2.335 | 0.0", "25.0 | 33.5 | 477.6 | 16.0 | -7.1 | -0.2 | 2.365 | 0.0", "27.5 | 33.1 | 543.2 | 16.9 | -8.2 | -0.2 | 2.395 | 0.0", "30.0 | 32.4 | 606.8 | 17.4 | -9.5 | -0.2 | 2.424 | 0.0"]}, "tests_of_stability_r2SCAN": {"columns": ["strain_percent", "lowest_phonon", "stiffness_of_the_softest_long_wave_GPa"], "rows": ["20.0 | 4.06 THz at q = (0, 0.5, -0.5) | 23.3"]}, "path_PBEsol_strain_percent_and_stress_GPa": "0.0 0.01; 1.0 2.97; 2.5 7.11; 5.0 13.2; 7.5 18.3; 10.0 22.5; 12.5 25.8; 15.0 28.3; 17.5 30.3; 20.0 31.7; 22.5 32.4; 25.0 32.3; 27.5 32.1; 30.0 31.6", "path_RPBE_strain_percent_and_stress_GPa": "0.0 -0.01; 1.0 2.77; 2.5 6.6; 5.0 12.2; 7.5 16.9; 10.0 20.7; 12.5 23.8; 15.0 26.2; 17.5 27.9; 20.0 29.1; 22.5 29.7; 25.0 29.7; 27.5 29.2; 30.0 28.5", "at_the_highest_stress_r2SCAN": {"space_group": "Imm2 (44)", "stresses_xx_yy_zz_yz_xz_xy_GPa_tension_positive": [0.04, -0.01, 33.5, 0.0, 0.0, 0.0], "bonds_in_the_cell_with_their_lengths_unstrained_and_here_ang": ["2 B–As: 2.07 to 2.37", "2 B–As: 2.07 to 2.05"], "structure": {"cell_ang": [[2.224, -1.689, 2.115], [2.224, 1.689, 2.115], [0.0, 0.0, 4.23]], "atoms_ang": ["B 0.027 0.000 0.000", "As 1.085 0.000 2.115"]}}, "gaps_there_on_HSE06's_mesh_eV": {"HSE06": 0.0, "r2SCAN": 0.0}, "run_times": ["r²SCAN relaxation of the crystal, in VASP (2 atoms): 215 s on 16 vCPUs (AMD EPYC).", "r²SCAN relaxations along the path, in VASP, 2 runs (2 atoms): 519 to 1,225 s each on 16 vCPUs (AMD EPYC, Intel Xeon).", "r²SCAN single point at the peak, and a trial of moments, in VASP (2 atoms): 596 s on 16 vCPUs (AMD EPYC).", "HSE06 single point at the peak, in VASP (2 atoms): 185 s on 32 vCPUs (AMD EPYC).", "r²SCAN single point at the peak, in VASP (2 atoms): 36 s on 16 vCPUs (AMD EPYC).", "r²SCAN phonons and stiffness of the unstrained crystal, in VASP (32 atoms): 1,911 s on 32 vCPUs (AMD EPYC).", "r²SCAN phonons and stiffness of the strained crystal, in VASP (32 atoms): 2,601 s on 32 vCPUs (AMD EPYC).", "PBEsol relaxation of the crystal, in VASP (2 atoms): 19 s on 16 vCPUs (Intel Xeon).", "PBEsol relaxations along the path, in VASP (2 atoms): 603 s on 16 vCPUs (AMD EPYC).", "RPBE relaxation of the crystal, in VASP (2 atoms): 25 s on 16 vCPUs (AMD EPYC).", "RPBE relaxations along the path, in VASP (2 atoms): 615 s on 16 vCPUs (AMD EPYC)."]}